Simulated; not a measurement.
{"series": "added HCl, on bare tetragonal SrTiO₃(001), SrO-ended", "what_changes": "the coverage", "about": "These values are gathered from the members' own records, and the series may have further members that aren't given here. A pair of members is compared in the methods that have both. The methods disagree on it if two put it in opposite orders, each by more than any stated margin, and it's otherwise too close to tell if one is within that margin. Signs are counted likewise. A percentage is null where the mean size is within the margin. Agreement between methods doesn't show that they're right.", "quantities": [{"quantity": "the mean energy of HCl(g) → HCl(surface, split or whole), in eV", "methods_and_checks": ["r²SCAN+rVV10, on the lowest structures that a search on learned potentials and DFT's relaxations found. A mean or a change counts from the starting surface. RPBE, rev-vdW-DF2 and HSE06 are single points on the r²SCAN+rVV10 structures and lattice, and of those only rev-vdW-DF2 has dispersion. The cell keeps the untreated lattice, so a modified layer can be strained. Energies have no zero-point, thermal or spin–orbit terms, and none is a barrier. These values haven't been checked against measurements."], "members": [{"member": "0.8 per nm², or 1/4 for each (1×1) cell of the unreconstructed face (a tetragonal cell, with twice the cubic one's area)", "note": "The added atoms lie on the surface, and break none of its back bonds. Still whole: 0 of the 1 HCl.", "r²SCAN+rVV10": -2.7, "RPBE": -2.27, "rev-vdW-DF2": -2.48, "HSE06": -2.58}, {"member": "2.5 per nm², or 3/4 for each (1×1) cell of the unreconstructed face (a tetragonal cell, with twice the cubic one's area)", "note": "The added atoms lie on the surface, and break none of its back bonds. Still whole: 0 of the 3 HCl.", "r²SCAN+rVV10": -2.46, "RPBE": -1.98, "rev-vdW-DF2": -2.25, "HSE06": -2.31}, {"member": "5.0 per nm², or 3/2 for each (1×1) cell of the unreconstructed face (a tetragonal cell, with twice the cubic one's area)", "note": "Back bonds broken in the cell: 12. Added atoms that lie beneath a neighbour, other than H on N, O or a halogen: 2. Atoms other than H, N, O, S and halogens that lie over 1.2 Å from the starting places that they best match: 2 Sr (up to 3.5 Å; 2 lifted by over 1.5 Å, and at most 2.6). Still whole: 0 of the 6 HCl.", "r²SCAN+rVV10": -2.21, "RPBE": -1.77, "rev-vdW-DF2": -2.02, "HSE06": -2.06}, {"member": "7.4 per nm², or 9/4 for each (1×1) cell of the unreconstructed face (a tetragonal cell, with twice the cubic one's area)", "note": "Back bonds broken in the cell: 21. Added atoms that lie beneath a neighbour, other than H on N, O or a halogen: 7. Atoms other than H, N, O, S and halogens that lie over 1.2 Å from the starting places that they best match: 3 Sr (up to 4.8 Å; 3 lifted by over 1.5 Å, and at most 4.1). Still whole: 0 of the 9 HCl. New bonds among the surface's own atoms: 1 Sr–O. Formed, and still on the surface: 1 H₂O (1 bonded to an atom of the surface).", "r²SCAN+rVV10": -1.94, "RPBE": -1.61, "rev-vdW-DF2": -1.78, "HSE06": -1.84}, {"member": "9.9 per nm², or 3 for each (1×1) cell of the unreconstructed face (a tetragonal cell, with twice the cubic one's area)", "note": "Back bonds broken in the cell: 33. Added atoms that lie beneath a neighbour, other than H on N, O or a halogen: 8. Atoms other than H, N, O, S and halogens that lie over 1.2 Å from the starting places that they best match: 4 Sr (up to 4.3 Å; 4 lifted by over 1.5 Å, and at most 3.8). Still whole: 0 of the 12 HCl.", "r²SCAN+rVV10": -1.77, "RPBE": -1.43, "rev-vdW-DF2": -1.61, "HSE06": -1.64}, {"member": "14.9 per nm², or 9/2 for each (1×1) cell of the unreconstructed face (a tetragonal cell, with twice the cubic one's area)", "note": "Back bonds broken in the cell: 46. Added atoms that lie beneath a neighbour, other than H on N, O or a halogen: 7. Atoms other than H, N, O, S and halogens that lie over 1.2 Å from the starting places that they best match: 6 Sr (up to 6.3 Å; 6 lifted by over 1.5 Å, and at most 5.6). Still whole: 0 of the 18 HCl. New bonds among the surface's own atoms: 3 Sr–O. Formed, and still on the surface: 8 H₂O (7 bonded to an atom of the surface).", "r²SCAN+rVV10": -1.53, "RPBE": -1.19, "rev-vdW-DF2": -1.4, "HSE06": -1.41}], "agreement": {"margin": 0.03, "all methods": {"on_each_member's_sign": {"agree": 6, "disagree": 0}, "on_each_pair's_order": {"agree": 15, "disagree": 0}}, "RPBE against r²SCAN+rVV10": {"on_each_member's_sign": {"agree": 6, "disagree": 0}, "on_each_pair's_order": {"agree": 15, "disagree": 0}, "mean_difference": 0.393, "mean_absolute_difference_as_percent_of_the_mean_size": 18.7, "mean_absolute_difference_in_changes_between_members_as_percent_of_their_mean_size": 13.9}, "rev-vdW-DF2 against r²SCAN+rVV10": {"on_each_member's_sign": {"agree": 6, "disagree": 0}, "on_each_pair's_order": {"agree": 15, "disagree": 0}, "mean_difference": 0.178, "mean_absolute_difference_as_percent_of_the_mean_size": 8.5, "mean_absolute_difference_in_changes_between_members_as_percent_of_their_mean_size": 7.7}, "HSE06 against r²SCAN+rVV10": {"on_each_member's_sign": {"agree": 6, "disagree": 0}, "on_each_pair's_order": {"agree": 15, "disagree": 0}, "mean_difference": 0.128, "mean_absolute_difference_as_percent_of_the_mean_size": 6.1, "mean_absolute_difference_in_changes_between_members_as_percent_of_their_mean_size": 4.3}}}, {"quantity": "the rise of the vacuum level over the slab's inside, in eV", "methods_and_checks": [{"for": ["0.8 per nm², or 1/4 for each (1×1) cell of the unreconstructed face (a tetragonal cell, with twice the cubic one's area)", "2.5 per nm², or 3/4 for each (1×1) cell of the unreconstructed face (a tetragonal cell, with twice the cubic one's area)"], "about": "r²SCAN+rVV10, on the lowest structures that a search on learned potentials and DFT's relaxations found. A mean or a change counts from the starting surface. RPBE, rev-vdW-DF2 and HSE06 are single points on the r²SCAN+rVV10 structures and lattice, and of those only rev-vdW-DF2 has dispersion. The cell keeps the untreated lattice, so a modified layer can be strained. Energies have no zero-point, thermal or spin–orbit terms, and none is a barrier. These values haven't been checked against measurements."}, {"for": ["5.0 per nm², or 3/2 for each (1×1) cell of the unreconstructed face (a tetragonal cell, with twice the cubic one's area)", "7.4 per nm², or 9/4 for each (1×1) cell of the unreconstructed face (a tetragonal cell, with twice the cubic one's area)", "9.9 per nm², or 3 for each (1×1) cell of the unreconstructed face (a tetragonal cell, with twice the cubic one's area)", "14.9 per nm², or 9/2 for each (1×1) cell of the unreconstructed face (a tetragonal cell, with twice the cubic one's area)"], "about": "r²SCAN+rVV10, on the lowest structures that a search on learned potentials and DFT's relaxations found. A mean or a change counts from the starting surface. RPBE, rev-vdW-DF2 and HSE06 are single points on the r²SCAN+rVV10 structures and lattice, and of those only rev-vdW-DF2 has dispersion. The cell keeps the untreated lattice, so a modified layer can be strained. Energies have no zero-point, thermal or spin–orbit terms, and none is a barrier. These values haven't been checked against measurements. A rebuilt layer's shift of levels depends on the structure that its search ended in, which all the methods share. In 76 such layers a second search moved it by a mean 22% (0.24 eV) in r²SCAN+rVV10, and by up to 2 eV, with a change of sign. It moved 78 plain overlayers' shifts by a mean 4%, and seven of those by 0.05 to 0.5 eV."}], "members": [{"member": "0.8 per nm², or 1/4 for each (1×1) cell of the unreconstructed face (a tetragonal cell, with twice the cubic one's area)", "r²SCAN+rVV10": 1.1, "RPBE": 1.08, "rev-vdW-DF2": 1.05, "HSE06": 1.14}, {"member": "2.5 per nm², or 3/4 for each (1×1) cell of the unreconstructed face (a tetragonal cell, with twice the cubic one's area)", "r²SCAN+rVV10": 2.85, "RPBE": 2.79, "rev-vdW-DF2": 2.71, "HSE06": 2.93}, {"member": "5.0 per nm², or 3/2 for each (1×1) cell of the unreconstructed face (a tetragonal cell, with twice the cubic one's area)", "r²SCAN+rVV10": 2.61, "RPBE": 2.59, "rev-vdW-DF2": 2.48, "HSE06": 2.67}, {"member": "7.4 per nm², or 9/4 for each (1×1) cell of the unreconstructed face (a tetragonal cell, with twice the cubic one's area)", "r²SCAN+rVV10": 2.91, "RPBE": 2.89, "rev-vdW-DF2": 2.77, "HSE06": 2.96}, {"member": "9.9 per nm², or 3 for each (1×1) cell of the unreconstructed face (a tetragonal cell, with twice the cubic one's area)", "r²SCAN+rVV10": 4.39, "RPBE": 4.3, "rev-vdW-DF2": 4.14, "HSE06": 4.5}, {"member": "14.9 per nm², or 9/2 for each (1×1) cell of the unreconstructed face (a tetragonal cell, with twice the cubic one's area)", "r²SCAN+rVV10": 4.05, "RPBE": 3.98, "rev-vdW-DF2": 3.85, "HSE06": 4.1}], "agreement": {"margin": 0.03, "all methods": {"on_each_member's_sign": {"agree": 6, "disagree": 0}, "on_each_pair's_order": {"agree": 14, "disagree": 0, "too_close_to_tell": 1}}, "RPBE against r²SCAN+rVV10": {"on_each_member's_sign": {"agree": 6, "disagree": 0}, "on_each_pair's_order": {"agree": 15, "disagree": 0}, "mean_difference": -0.0467, "mean_absolute_difference_as_percent_of_the_mean_size": 1.6, "mean_absolute_difference_in_changes_between_members_as_percent_of_their_mean_size": 2.6}, "rev-vdW-DF2 against r²SCAN+rVV10": {"on_each_member's_sign": {"agree": 6, "disagree": 0}, "on_each_pair's_order": {"agree": 15, "disagree": 0}, "mean_difference": -0.152, "mean_absolute_difference_as_percent_of_the_mean_size": 5.1, "mean_absolute_difference_in_changes_between_members_as_percent_of_their_mean_size": 5.8}, "HSE06 against r²SCAN+rVV10": {"on_each_member's_sign": {"agree": 6, "disagree": 0}, "on_each_pair's_order": {"agree": 14, "disagree": 0, "too_close_to_tell": 1}, "mean_difference": 0.065, "mean_absolute_difference_as_percent_of_the_mean_size": 2.2, "mean_absolute_difference_in_changes_between_members_as_percent_of_their_mean_size": 2.2}}}, {"quantity": "the energy to take off SrCl₂(g), in eV", "methods_and_checks": ["r²SCAN+rVV10. Each value is one local removal from the lowest structure that a search found, with ligands from within 5 Å. What stays behind was only relaxed, so a value is an upper bound, and can jump by several eV between members with the atom that was within reach and how well its hole heals. All the methods share those structures, so their agreement doesn't make such a jump a trend in etching. None has been checked against a measurement. RPBE, rev-vdW-DF2 and HSE06 are single points on the r²SCAN+rVV10 structures and lattice, and of those only rev-vdW-DF2 has dispersion. The cell keeps the untreated lattice, so a modified layer can be strained. Energies have no zero-point, thermal or spin–orbit terms, and none is a barrier."], "members": [{"member": "2.5 per nm², or 3/4 for each (1×1) cell of the unreconstructed face (a tetragonal cell, with twice the cubic one's area)", "note": "Bonds cut: 5 Sr–O and 3 Sr–Cl. It had 1 of its 2 ligands, and took 1 from other atoms.", "r²SCAN+rVV10": 4.54, "RPBE": 2.79, "rev-vdW-DF2": 4.18, "HSE06": 3.69}, {"member": "5.0 per nm², or 3/2 for each (1×1) cell of the unreconstructed face (a tetragonal cell, with twice the cubic one's area)", "note": "Bonds cut: 1 Sr–O and 3 Sr–Cl. It had 2 of its 2 ligands already. With the rest in its lowest known form it would be 3.36 eV in r²SCAN+rVV10.", "r²SCAN+rVV10": 4.26, "RPBE": 2.56, "rev-vdW-DF2": 3.97, "HSE06": 3.34}, {"member": "7.4 per nm², or 9/4 for each (1×1) cell of the unreconstructed face (a tetragonal cell, with twice the cubic one's area)", "note": "Bonds cut: 4 Sr–Cl, 1 Sr–O and 1 Sr–H. It had 2 of its 2 ligands already.", "r²SCAN+rVV10": 3.73, "RPBE": 2.57, "rev-vdW-DF2": 3.52, "HSE06": 3.11}, {"member": "9.9 per nm², or 3 for each (1×1) cell of the unreconstructed face (a tetragonal cell, with twice the cubic one's area)", "note": "Bonds cut: 5 Sr–Cl. It had 2 of its 2 ligands already.", "r²SCAN+rVV10": 3.43, "RPBE": 2.7, "rev-vdW-DF2": 3.28, "HSE06": 3.0}, {"member": "14.9 per nm², or 9/2 for each (1×1) cell of the unreconstructed face (a tetragonal cell, with twice the cubic one's area)", "note": "Bonds cut: 2 Sr–O and 5 Sr–Cl. It had 2 of its 2 ligands already.", "r²SCAN+rVV10": 4.18, "RPBE": 2.53, "rev-vdW-DF2": 3.9, "HSE06": 3.37}], "agreement": {"margin": 0.03, "all methods": {"on_each_member's_sign": {"agree": 5, "disagree": 0}, "on_each_pair's_order": {"agree": 4, "disagree": 4, "too_close_to_tell": 2}}, "RPBE against r²SCAN+rVV10": {"on_each_member's_sign": {"agree": 5, "disagree": 0}, "on_each_pair's_order": {"agree": 4, "disagree": 4, "too_close_to_tell": 2}, "mean_difference": -1.4, "mean_absolute_difference_as_percent_of_the_mean_size": 34.7, "mean_absolute_difference_in_changes_between_members_as_percent_of_their_mean_size": 93.8}, "rev-vdW-DF2 against r²SCAN+rVV10": {"on_each_member's_sign": {"agree": 5, "disagree": 0}, "on_each_pair's_order": {"agree": 10, "disagree": 0}, "mean_difference": -0.258, "mean_absolute_difference_as_percent_of_the_mean_size": 6.4, "mean_absolute_difference_in_changes_between_members_as_percent_of_their_mean_size": 18.2}, "HSE06 against r²SCAN+rVV10": {"on_each_member's_sign": {"agree": 5, "disagree": 0}, "on_each_pair's_order": {"agree": 9, "disagree": 0, "too_close_to_tell": 1}, "mean_difference": -0.726, "mean_absolute_difference_as_percent_of_the_mean_size": 18.0, "mean_absolute_difference_in_changes_between_members_as_percent_of_their_mean_size": 44.0}}}, {"quantity": "the energy to take off H₂O(g), in eV", "methods_and_checks": ["r²SCAN+rVV10. Each value is one local removal from the lowest structure that a search found, with ligands from within 5 Å. What stays behind was only relaxed, so a value is an upper bound, and can jump by several eV between members with the atom that was within reach and how well its hole heals. All the methods share those structures, so their agreement doesn't make such a jump a trend in etching. None has been checked against a measurement. RPBE, rev-vdW-DF2 and HSE06 are single points on the r²SCAN+rVV10 structures and lattice, and of those only rev-vdW-DF2 has dispersion. The cell keeps the untreated lattice, so a modified layer can be strained. Energies have no zero-point, thermal or spin–orbit terms, and none is a barrier."], "members": [{"member": "2.5 per nm², or 3/4 for each (1×1) cell of the unreconstructed face (a tetragonal cell, with twice the cubic one's area)", "note": "Bonds cut: 1 Ti–O, 2 Sr–O and 1 O–H. It had 1 of its 2 ligands, and took 1 from other atoms.", "r²SCAN+rVV10": 1.36, "RPBE": 0.7, "rev-vdW-DF2": 1.2, "HSE06": 1.13}, {"member": "5.0 per nm², or 3/2 for each (1×1) cell of the unreconstructed face (a tetragonal cell, with twice the cubic one's area)", "note": "Bonds cut: 1 Ti–O, 3 Sr–O and 1 O–H. It had 1 of its 2 ligands, and took 1 from other atoms.", "r²SCAN+rVV10": 1.9, "RPBE": 1.17, "rev-vdW-DF2": 1.7, "HSE06": 1.55}, {"member": "7.4 per nm², or 9/4 for each (1×1) cell of the unreconstructed face (a tetragonal cell, with twice the cubic one's area)", "note": "Bonds cut: 1 Sr–O. It had 2 of its 2 ligands already.", "r²SCAN+rVV10": 1.08, "RPBE": 0.68, "rev-vdW-DF2": 1.0, "HSE06": 0.86}, {"member": "9.9 per nm², or 3 for each (1×1) cell of the unreconstructed face (a tetragonal cell, with twice the cubic one's area)", "note": "Bonds cut: 1 Ti–O, 2 Sr–O and 1 O–H. It had 1 of its 2 ligands, and took 1 from other atoms.", "r²SCAN+rVV10": 1.45, "RPBE": 0.83, "rev-vdW-DF2": 1.3, "HSE06": 1.08}, {"member": "14.9 per nm², or 9/2 for each (1×1) cell of the unreconstructed face (a tetragonal cell, with twice the cubic one's area)", "note": "Bonds cut: 1 Sr–O. It had 2 of its 2 ligands already.", "r²SCAN+rVV10": 0.94, "RPBE": 0.49, "rev-vdW-DF2": 0.85, "HSE06": 0.71}], "agreement": {"margin": 0.03, "all methods": {"on_each_member's_sign": {"agree": 5, "disagree": 0}, "on_each_pair's_order": {"agree": 8, "disagree": 1, "too_close_to_tell": 1}}, "RPBE against r²SCAN+rVV10": {"on_each_member's_sign": {"agree": 5, "disagree": 0}, "on_each_pair's_order": {"agree": 9, "disagree": 0, "too_close_to_tell": 1}, "mean_difference": -0.572, "mean_absolute_difference_as_percent_of_the_mean_size": 42.5, "mean_absolute_difference_in_changes_between_members_as_percent_of_their_mean_size": 38.0}, "rev-vdW-DF2 against r²SCAN+rVV10": {"on_each_member's_sign": {"agree": 5, "disagree": 0}, "on_each_pair's_order": {"agree": 10, "disagree": 0}, "mean_difference": -0.136, "mean_absolute_difference_as_percent_of_the_mean_size": 10.1, "mean_absolute_difference_in_changes_between_members_as_percent_of_their_mean_size": 13.5}, "HSE06 against r²SCAN+rVV10": {"on_each_member's_sign": {"agree": 5, "disagree": 0}, "on_each_pair's_order": {"agree": 9, "disagree": 1}, "mean_difference": -0.28, "mean_absolute_difference_as_percent_of_the_mean_size": 20.8, "mean_absolute_difference_in_changes_between_members_as_percent_of_their_mean_size": 18.3}}}]}